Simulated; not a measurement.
{"property": "binding of a point defect to a dislocation", "host": "Au", "host_structure": "fcc", "dislocation": "1/2⟨110⟩ edge dislocation", "burgers_vector": "1/2⟨110⟩, 2.89 Å long", "line": "⟨112⟩", "glide_plane": "{111}", "defect": "interstitial N", "series": ["Interstitials at the 1/2⟨110⟩ edge dislocation in Au, by defect", "Interstitial N at the dislocations of Au, by dislocation", "Interstitial N at the 1/2⟨110⟩ edge dislocation in fcc elements, by host"], "definition": "The defect's energy in the perfect crystal less that at its best place found at the core, each over the same cell without it, so that a positive value means attraction. The defect is defined by the atoms added and removed, and may take any shape.", "cell": "A periodic cell of 744 atoms, 10.0 Å long along the line, has two straight dislocations of opposite sign. Each lies 26 Å from the nearest other, and the cell was strained to cancel its mean normal stresses across the line, which leaves shear stresses of up to 0.5 GPa. Like dislocations repeat every 45 Å on a glide plane, which makes a split or spread core narrower than a lone one. One dislocation takes the defect.", "method": "Plane-wave PAW DFT in our DFT code, at 0 K, with no vibrations or spin–orbit coupling. Every run has a cutoff of 330 eV (the middle of its fade, and below the program's default for many elements), with our DFT code's larger frozen core for Au, and Gaussian smearing of 0.25 eV. PBEsol relaxed the structures, at its own lattice. The values in r²SCAN and RPBE are single points on those, scaled to each one's own volume. Each supercell's energy follows our DFT code's search for lower electronic states, magnetic ones included. The reference is a perfect supercell of 288 atoms with the same length along the line. Forces are under 0.02 eV/Å, with the atoms over 12 Å across the line from the defect held, on a 1×1×2 k-mesh that is shifted by a quarter step. Half-shifted meshes of 2×2×6 and 3×3×6 in the two cells, run from the same moments with no new search, change PBEsol's binding by -0.01 eV, which is added to each method's value. They also decide between places within 0.08 eV.", "search": "At the core the learned potential PET-MAD made 72 relaxations, from unlike hollows and other places and from random leaps. DFT relaxed 4 structures: the lowest of those. The perfect crystal was searched likewise, with 2 in DFT.", "known_errors": "This kind of calculation narrowly missed its check against measurements. r²SCAN gave 9 of 13 bindings within a factor of 1.5 (median error 18%), while H in Al, N in Fe, O in Ta and Ag in Al were 36 to 70% too weak. Differences between like cases had 13 of 16 signs right, but a median error of 53%, where 50% was allowed. That covers only the hosts Al, Fe, Ni, Cu, Ag, Ta and W. In a test with embedded-atom potentials, this cell bound a vacancy 16% more strongly in Al and 26% more strongly in Cu than a cell over twice as wide. In 5 DFT repeats, a line at least half as long again changed the binding by 0.015 eV (3%) on average. In 11 random cases, a search twice as wide and from another seed changed none by over 0.03 eV (3%). On nine bindings in Al, Cu, Mo and W, eight of them in smaller cells, r²SCAN in VASP differed by 0.012 eV (2%) on average, and by at most 0.035 eV (9%). On 27 in Al, Nb and Ta it differed by 0.029 eV (4%) on average, and most for Fe, whose moments differed too: by 0.12 eV (14%) in Ta, and by 0.23 eV in Nb, where our DFT code found no binding. In 58 tests of r²SCAN, PBEsol and RPBE on small cells, these settings gave forces within 0.5% of those at 600 eV with the default cores.", "binding_energy_eV": {"PBEsol": 0.54, "r²SCAN": 0.5, "RPBE": 0.39}, "agreement": "All find attraction. They span 0.15 eV, or 31% of their mean size.", "by_place": {"about": "PBEsol's binding at each unlike place that it relaxed, on the relaxations' mesh, plus the finer meshes' change of the best place's binding. So the other rows can be 0.1 eV off.", "columns": ["x from the core's middle (Å)", "y", "the clean site's volume (% over the crystal's)", "nearest atoms", "binding (eV)"], "rows": [[1.5, 1.5, 3.0, "5 Au at 2.12–2.42 Å", 0.54], [4.6, 1.7, 3.5, "4 Au at 2.11–2.13 Å", 0.49], [-6.3, 1.0, 1.7, "4 Au at 2.07–2.14 Å", 0.39]]}, "structures_in_PBEsol": {"about": "Of the main states. Atoms are given in Å from the guest, with z along the line, and at the core y normal to {111}. The crystal's nearest neighbours are 2.89 Å apart. An interstitial's clean site is the six nearest atoms of the clean cell. A Löwdin charge depends on its basis, and suits only a comparison of the two places.", "clean_core": {"atoms_unlike_the_crystal's_by_common_neighbour_analysis_in_5.00_ang_of_line": {"hcp": 10, "other": 9}}, "at_the_core": {"ang_from_the_core's_middle": 2.2, "side": "away from the extra half-plane (stretched)", "clean_site's_Voronoi_volume_percent_over_the_crystal's": 3.0, "nearest_atoms": "5 Au at 2.12–2.42 Å", "host_atoms_that_moved_over_0.3_bonds": 0, "Lowdin_charge_e": -1.01, "moment_added_to_the_cell_muB": 0.0, "atoms": ["N 0.00 0.00 0.00", "Au -0.12 -0.03 2.12", "Au -1.89 -0.05 -1.00", "Au 1.89 -0.09 -1.03", "Au -0.04 2.19 -0.10", "Au -0.18 -2.40 0.26", "Au 0.04 -0.05 -3.34", "Au 1.17 -2.49 -2.21", "Au 2.57 -2.45 0.40", "Au 3.20 -0.01 1.64", "Au 1.55 2.21 2.40", "Au -3.20 -0.02 1.74", "Au -1.56 -2.46 -2.27", "Au -1.64 2.25 2.46", "Au 1.54 2.21 -2.63", "Au -1.58 2.19 -2.65", "Au -2.93 -2.41 0.28", "Au 3.07 2.27 -0.11", "Au -3.14 2.25 -0.07", "Au 1.20 -2.43 2.82", "Au -1.57 -2.39 2.76"]}, "in_the_perfect_crystal": {"nearest_atoms": "4 Au at 2.05 Å", "host_atoms_that_moved_over_0.3_bonds": 0, "Lowdin_charge_e": -1.01, "moment_added_to_the_cell_muB": 0.0, "atoms": ["N 0.00 0.00 0.00", "Au -0.02 0.69 -1.93", "Au 1.68 0.68 0.96", "Au -1.68 0.68 0.96", "Au 0.00 -2.05 0.00", "Au 0.00 0.61 3.31", "Au 2.89 0.60 -1.66", "Au 1.44 -1.78 -2.51", "Au -1.44 -1.77 -2.51", "Au -2.91 0.60 -1.66", "Au 1.46 -1.78 2.51", "Au 2.90 -1.78 0.01", "Au -1.45 -1.78 2.51", "Au 1.45 2.96 -0.84", "Au -2.90 -1.78 0.01", "Au 0.00 2.97 1.67", "Au -1.47 2.96 -0.84"]}}, "run_times": ["PBEsol relaxation of the host alone in the dipole's cell, with a search for lower electronic states, in our DFT code (744 atoms): 308 s on one H100.", "a search of a defect's sites and shapes, with the learned potential PET-MAD, 2 runs (288 to 744 atoms): 354 to 650 s each on 16 vCPUs (AMD EPYC 9755).", "PBEsol relaxation of the defect in the dipole's cell, with a search for lower electronic states, in our DFT code, 4 runs (745 atoms): 254 to 264 s each on one H100.", "PBEsol single point of the host alone in the dipole's cell, on a finer mesh, in our DFT code (744 atoms): 249 s on one H100.", "PBEsol single point of the defect in the dipole's cell, on a finer mesh, in our DFT code, 2 runs (745 atoms): 152 to 259 s each on one H100.", "r²SCAN single point of the defect in the dipole's cell, with a search for lower electronic states, in our DFT code (745 atoms): 377 s on one H100.", "r²SCAN single point of the host alone in the dipole's cell, with a search for lower electronic states, in our DFT code (744 atoms): 338 s on one H100.", "RPBE single point of the defect in the dipole's cell, with a search for lower electronic states, in our DFT code (745 atoms): 215 s on one H100.", "RPBE single point of the host alone in the dipole's cell, with a search for lower electronic states, in our DFT code (744 atoms): 200 s on one H100.", "PBEsol relaxation of the host alone in the perfect supercell, with a search for lower electronic states, in our DFT code (288 atoms): 30 s on one H100.", "PBEsol relaxation of the defect in the perfect supercell, with a search for lower electronic states, in our DFT code, 2 runs (289 atoms): 35 to 39 s each on one H100.", "PBEsol single point of the host alone in the perfect supercell, on a finer mesh, in our DFT code (288 atoms): 30 s on one H100.", "PBEsol single point of the defect in the perfect supercell, on a finer mesh, in our DFT code (289 atoms): 35 s on one H100.", "r²SCAN single point of the defect in the perfect supercell, with a search for lower electronic states, in our DFT code (289 atoms): 51 s on one H100.", "r²SCAN single point of the host alone in the perfect supercell, with a search for lower electronic states, in our DFT code (288 atoms): 42 s on one H100.", "RPBE single point of the defect in the perfect supercell, with a search for lower electronic states, in our DFT code (289 atoms): 37 s on one H100.", "RPBE single point of the host alone in the perfect supercell, with a search for lower electronic states, in our DFT code (288 atoms): 31 s on one H100."]}